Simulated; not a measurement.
{"subject": "Diffusion of H along the coincidence interface of Cu(111) with N-terminated wurtzite AlN(000-1)", "series": ["Solutes and the host's own atoms diffusing along the coincidence interface of Cu(111) with N-terminated wurtzite AlN(000-1), in which the moving element changes", "Diffusion of H along interfaces of Cu (fcc), in which the liner or cap changes"], "method": "Plane-wave PAW r²SCAN, at a cutoff of 510 eV, with no spin–orbit coupling, zero-point energy, tunnelling or entropy. The periodic cell has 160 sites and one defect, 9.1 Å from its images. Its size is fixed, as are the atoms at its second interface, 14.5 Å away through the Cu and 10.2 Å on the other side. The perfect crystal's cell has 108 sites, and meshes that are about as dense. A learned potential proposed the defect's forms and the hops between them, some of several atoms at once, from 4.5 Å into the Cu, where heights are negative, to 1.0 Å beyond the interface. The guest wasn't tried on the sites of the AlN or inside that, where it may lie lower. An optimiser of ours then relaxed on r²SCAN's forces the forms that might be lowest, and the forms and saddles of the lowest routes, aiming at 0.03 eV/Å, on 6 k-points and with a Gaussian smearing of 0.25 eV. Those runs had no spin. Hops in which atoms pass from site to site in a ring round the cell were left out. Each relaxed hop was traced from end to end, in steps that move no atom by more than about 0.7 Å, so a short one may have no points but its ends and its top. No frequencies were calculated. Each energy is a single point on 34 k-points, with a search for lower electronic states, extrapolated from a smearing of 0.15 eV. There the program solves a few k-points and interpolates to the rest, and the search's trials take a coarser mesh. The other methods are such single points on r²SCAN's deciding structures, on 34 k-points, scaled to their own volume of Cu: PBEsol (480 eV, lengths × 0.9964) and RPBE (480 eV, lengths × 1.0269). Lengths, charges and moments are r²SCAN's. A route is a chain of hops that carries H on without end, at least partly along the named direction, and its migration barrier is its highest point over that defect's lowest form. Each activation energy counts from the lowest state in its own cell, so where the interface binds the mover it can have a higher one than the crystal and still carry more. An activation energy adds the cost of forming that defect from the lowest state of H in the same cell, with the host's atoms taken from or given to the perfect crystal. H was made to travel only as an interstitial.", "known_errors": "In random cases without a gap, a second search, twice as hard and on another potential, changed the easiest direction's value by 0.03 eV on average (2% of the mean value), and by over 0.1 eV in 4 of 32, and the other direction's by 0.02 eV on average (1% of the mean value), and by over 0.1 eV in 3 of 32. In tests, mostly of metals' grain boundaries, a new search in a cell of about twice the area changed the easiest direction's value by 0.15 eV on average (8% of the mean value), and by over 0.1 eV in 7 of 12, and the other direction's by 0.13 eV on average (6% of the mean value), and by over 0.1 eV in 3 of 11. One ordered boundary or interface at 0 K isn't a real one, which is more disordered and has many routes.", "lab_check": "This sort missed its lab check, of activation energies along wires' interfaces. Differences between liners or caps were off by 0.39 eV, or 128% of their measured size. Real liners and caps are often amorphous, and ours are crystals.", "clean_interface": {"method": "r²SCAN", "surface_cells_of_wire_and_partner": [13, 9], "angle_between_their_shortest_lattice_vectors_deg": 13.9, "wire_strain_percent": 0, "partner_principal_strains_percent": [-2.2, -2.2], "wire_thickness_A": 14.5, "partner_thickness_A": 10.3, "wire_atoms_in_a_full_layer": 13, "wire_atoms_added_at_the_interface": -3, "wires_outer_layers": [{"atoms": 10, "spacing_from_the_partners_first_layer_A": 1.85}], "pairs_across_the_interface": {"Cu-Al": {"shortest_A": 2.76, "within_3.04_A": {"pairs_per_nm2": 25.0, "mean_A": 2.9}}, "Cu-N": {"shortest_A": 1.92, "within_2.44_A": {"pairs_per_nm2": 16.7, "mean_A": 2.06}}}, "work_of_parting_one_layer_within_the_wire_J_m2": 3.4, "found_by": "learned potentials' searches over translations and the number of the wire's atoms, with the lowest forms relaxed in r²SCAN. The orientation and termination were chosen, and the interface was kept sharp."}, "doubts": ["Some of these results are doubtful; see the notes after them."], "in_the_perfect_crystal": [{"defect": "H on a site", "searched": {"PET-MAD": {"starts": 5, "forms": 1}, "r²SCAN": {"forms": 1}}, "forms": [{"form": "A", "H": {"neighbours_A": {"Cu": [1.69, 1.69, 1.69]}, "next_atom_beyond_those_A": 2.79, "Voronoi_volume_A3": 10.0, "from_the_nearest_Cu_site_A": 1.2, "Bader_charge_e": -0.24}, "over_the_lowest_form_eV": {"r²SCAN": 0.0}}], "lowest_form_over_the_lowest_state_of_H_here_eV": {"r²SCAN": 0.96, "PBEsol": 1.08, "RPBE": 0.84}}, {"defect": "H as an interstitial", "searched": {"PET-MAD": {"starts": 23, "forms": 2, "paths": 8}, "r²SCAN": {"forms": 2, "paths": 1}}, "forms": [{"form": "A", "H": {"neighbours_A": {"Cu": [1.83, 1.83, 1.83, 1.83, 1.83, 1.83]}, "next_atom_beyond_those_A": 3.11, "Voronoi_volume_A3": 6.1, "Bader_charge_e": -0.28}, "over_the_lowest_form_eV": {"r²SCAN": 0.0}}, {"form": "B", "H": {"neighbours_A": {"Cu": [1.64, 1.64, 1.64, 1.64]}, "next_atom_beyond_those_A": 2.98, "Voronoi_volume_A3": 7.0, "Bader_charge_e": -0.3}, "over_the_lowest_form_eV": {"r²SCAN": 0.21}}], "lowest_form_over_the_lowest_state_of_H_here_eV": {"r²SCAN": 0.0, "PBEsol": 0.0, "RPBE": 0.0}, "main_hops": [{"hop": 1, "between_forms": ["A", "B"], "atoms_that_move_A": [["H", 1.54]], "H_at_the_top": {"neighbours_A": {"Cu": [1.59, 1.59, 1.59]}, "next_atom_beyond_those_A": 2.13, "Voronoi_volume_A3": 6.9, "Bader_charge_e": -0.27}, "top_over_its_two_ends_eV": {"r²SCAN": [0.36, 0.15]}, "top_over_the_lowest_form_eV": {"r²SCAN": 0.36}}], "lowest_route_in_any_direction": {"hops_in_a_repeat": 2, "repeat_A": 2.53, "highest_hop": 1, "migration_barrier_eV": {"r²SCAN": 0.36, "PBEsol": 0.4, "RPBE": 0.31}}}], "at_the_interface": [{"defect": "H on a site", "searched": {"PET-MAD": {"starts": 25, "forms": 10}, "r²SCAN": {"forms": 2}}, "forms": [{"form": "A", "H": {"height_A": -0.07, "neighbours_A": {"N": [1.02]}, "next_atom_beyond_those_A": 2.36, "Voronoi_volume_A3": 14.3, "from_the_nearest_Cu_site_A": 0.92, "Bader_charge_e": 0.35}, "over_the_lowest_form_eV": {"r²SCAN": 0.0}}], "lowest_form_over_the_lowest_state_of_H_here_eV": {"r²SCAN": 0.0, "PBEsol": 0.08, "RPBE": 0.0}}, {"defect": "H as an interstitial", "searched": {"PET-MAD": {"starts": 138, "forms": 38, "paths": 280}, "r²SCAN": {"forms": 6, "paths": 5, "further_tops_looked_at": 12}}, "forms": [{"form": "A", "H": {"height_A": -0.11, "neighbours_A": {"N": [1.03]}, "next_atom_beyond_those_A": 2.38, "Voronoi_volume_A3": 15.2, "Bader_charge_e": 0.36}, "atoms_between_sites": ["Cu", "Cu", "Cu", "H"], "host_atoms_well_off_their_sites": 3, "over_the_lowest_form_eV": {"r²SCAN": 0.0}}, {"form": "B", "H": {"height_A": -1.98, "neighbours_A": {"Cu": [1.71, 1.71, 1.74, 1.84]}, "next_atom_beyond_those_A": 2.81, "Voronoi_volume_A3": 8.6, "Bader_charge_e": -0.26}, "over_the_lowest_form_eV": {"r²SCAN": 0.67}}, {"form": "C", "H": {"height_A": -1.83, "neighbours_A": {"Cu": [1.75, 1.76, 1.79, 1.79, 1.95]}, "next_atom_beyond_those_A": 2.74, "Voronoi_volume_A3": 7.7, "Bader_charge_e": -0.26}, "over_the_lowest_form_eV": {"r²SCAN": 0.72}}, {"form": "D", "H": {"height_A": -1.47, "neighbours_A": {"Cu": [1.65, 1.71, 1.73]}, "next_atom_beyond_those_A": 2.36, "Voronoi_volume_A3": 9.2, "Bader_charge_e": -0.24}, "over_the_lowest_form_eV": {"r²SCAN": 0.74}}, {"form": "E", "H": {"height_A": -1.88, "neighbours_A": {"Cu": [1.73, 1.76, 1.78, 1.8, 1.95]}, "next_atom_beyond_those_A": 2.57, "Voronoi_volume_A3": 7.3, "Bader_charge_e": -0.27}, "over_the_lowest_form_eV": {"r²SCAN": 0.75}}, {"form": "F", "H": {"height_A": -2.16, "neighbours_A": {"Cu": [1.58, 1.69, 1.69, 1.69]}, "next_atom_beyond_those_A": 2.75, "Voronoi_volume_A3": 7.3, "Bader_charge_e": -0.3}, "over_the_lowest_form_eV": {"r²SCAN": 0.89}}], "lowest_form_over_the_lowest_state_of_H_here_eV": {"r²SCAN": 0.07, "PBEsol": 0.0, "RPBE": 0.2}, "main_hops": [{"hop": 1, "between_forms": ["C", "B"], "atoms_that_move_A": [["H", 1.63]], "H_at_the_top": {"height_A": -1.69, "neighbours_A": {"Cu": [1.72, 1.78, 1.88, 1.99, 2.1]}, "next_atom_beyond_those_A": 2.34, "Voronoi_volume_A3": 8.2, "Bader_charge_e": -0.24}, "top_over_its_two_ends_eV": {"r²SCAN": [0.08, 0.13]}, "top_over_the_lowest_form_eV": {"r²SCAN": 0.8}}, {"hop": 2, "between_forms": ["D", "E"], "atoms_that_move_A": [["H", 2.3]], "H_at_the_top": {"height_A": -1.72, "neighbours_A": {"Cu": [1.73, 1.78, 1.81, 2.03]}, "next_atom_beyond_those_A": 2.37, "Voronoi_volume_A3": 7.9, "Bader_charge_e": -0.23}, "top_over_its_two_ends_eV": {"r²SCAN": [0.13, 0.12]}, "top_over_the_lowest_form_eV": {"r²SCAN": 0.87}}, {"hop": 3, "between_forms": ["C", "E"], "atoms_that_move_A": [["H", 2.52]], "H_at_the_top": {"height_A": -1.36, "neighbours_A": {"Cu": [1.62, 1.64, 1.66]}, "next_atom_beyond_those_A": 2.63, "Voronoi_volume_A3": 9.6, "Bader_charge_e": -0.23}, "top_over_its_two_ends_eV": {"r²SCAN": [0.16, 0.13]}, "top_over_the_lowest_form_eV": {"r²SCAN": 0.88}}, {"hop": 4, "between_forms": ["C", "F"], "atoms_that_move_A": [["H", 1.34]], "H_at_the_top": {"height_A": -2.03, "neighbours_A": {"Cu": [1.56, 1.65, 1.67]}, "next_atom_beyond_those_A": 2.03, "Voronoi_volume_A3": 7.6, "Bader_charge_e": -0.28}, "top_over_its_two_ends_eV": {"r²SCAN": [0.21, 0.05]}, "top_over_the_lowest_form_eV": {"r²SCAN": 0.93}}], "lowest_route_along_[-101]": {"hops_in_a_repeat": 6, "repeat_A": {"[-101]": 8.85, "[1-21]": 2.19}, "highest_hop": 4, "migration_barrier_eV": {"r²SCAN": 0.93, "PBEsol": 0.96, "RPBE": 0.98}}, "lowest_route_along_[1-21]": {"hops_in_a_repeat": 6, "repeat_A": {"[-101]": 8.85, "[1-21]": 2.19}, "highest_hop": 4, "migration_barrier_eV": {"r²SCAN": 0.93, "PBEsol": 0.96, "RPBE": 0.98}}}], "result": {"in the perfect crystal": {"carried_in_r²SCAN_by": "H as an interstitial", "activation_energy_eV": {"r²SCAN": 0.36, "PBEsol": 0.4, "RPBE": 0.31}}, "along [-101]": {"carried_in_r²SCAN_by": "H as an interstitial", "activation_energy_eV": {"r²SCAN": 1.01, "PBEsol": 0.96, "RPBE": 1.18}}, "along [1-21]": {"carried_in_r²SCAN_by": "H as an interstitial", "activation_energy_eV": {"r²SCAN": 1.01, "PBEsol": 0.96, "RPBE": 1.18}}, "segregation_energy_eV_negative_if_bound": {"r²SCAN": -1.05, "PBEsol": -0.94, "RPBE": -1.21}, "easiest_direction_less_the_perfect_crystal_eV": {"r²SCAN": 0.65, "PBEsol": 0.55, "RPBE": 0.87}, "with_the_segregation_energy_counted": {"about": "That difference plus the segregation energy is the change in the activation energy of the flux of H, while it's dilute and in equilibrium with the perfect crystal. A strongly bound one soon fills its sites, and then gains less."}, "log10_rates": {"about": "The common logarithm of (kT/h) exp(−E/kT), per second, with that activation energy as E. The prefactor is assumed, and entropies and correlation are left out, so it may be off by a few powers of ten.", "at_100_C": {"easiest direction": {"r²SCAN": -0.8, "PBEsol": -0.1, "RPBE": -3.0, "spread": 2.9}, "perfect crystal": {"r²SCAN": 8.0, "PBEsol": 7.5, "RPBE": 8.7, "spread": 1.2}}, "at_400_C": {"easiest direction": {"r²SCAN": 5.6, "PBEsol": 6.0, "RPBE": 4.3, "spread": 1.7}, "perfect crystal": {"r²SCAN": 10.5, "PBEsol": 10.2, "RPBE": 10.8, "spread": 0.6}}}}, "structures": {"of": "H as an interstitial, at the interface, relaxed in r²SCAN", "cell_A": [[8.849, 2.1896, 0.0], [-6.3207, 6.5687, 0.0], [0.0, 0.0, 24.7168]], "interface_at_z_A": 12.36, "symbols": "Cu Cu Cu Cu Cu Cu Cu Cu Cu Cu Cu Cu Cu N N N N N N N N N Al Al Al Al Al Al Al Al Al Cu Cu Cu Cu Cu Cu Cu Cu Cu Cu Cu Cu Cu Cu Cu Cu Cu Cu Cu Cu Cu Cu Cu Cu Cu Cu Cu Cu Cu Cu Cu Cu Cu Cu Cu Cu Cu Cu Cu Cu Cu Cu Cu Cu Cu Cu Cu Cu Cu Cu Cu Cu Cu Cu Cu Cu Cu Cu Cu Cu Cu Cu Cu Cu Cu Cu Cu Cu Cu Cu Cu Cu Cu Cu Cu N N N N N N N N N Al Al Al Al Al Al Al Al Al N N N N N N N N N Al Al Al Al Al Al Al Al Al N N N N N N N N N Al Al Al Al Al Al Al Al Al H", "lowest_form_A": [[5.06, 5.32, 23.73], [-5.07, 5.36, 23.77], [-0.0, 0.98, 23.82], [-1.25, 3.17, 23.73], [-2.55, 5.35, 23.73], [2.51, 0.97, 23.88], [1.28, 3.16, 23.88], [0.02, 5.35, 23.77], [-1.28, 7.52, 23.82], [3.79, 3.14, 23.88], [2.55, 5.34, 23.82], [1.26, 7.53, 23.75], [6.32, 3.14, 23.77], [-2.94, 5.58, 20.79], [-0.85, 3.39, 20.79], [-0.0, 6.32, 20.79], [1.27, 1.2, 20.8], [2.1, 4.13, 20.8], [2.95, 7.04, 20.79], [4.22, 1.95, 20.8], [5.05, 4.87, 20.79], [7.16, 2.67, 20.79], [-3.35, 7.28, 21.42], [-1.26, 5.09, 21.43], [-0.41, 8.02, 21.44], [0.83, 2.9, 21.42], [1.68, 5.84, 21.44], [2.53, 8.74, 21.44], [3.79, 3.66, 21.42], [-4.21, 4.38, 21.43], [6.73, 4.37, 21.43], [6.36, 4.58, 1.12], [-3.76, 4.58, 1.12], [-5.04, 6.77, 1.18], [0.03, 2.4, 1.18], [-1.23, 4.6, 1.12], [-2.49, 6.77, 1.17], [2.56, 2.4, 1.21], [1.3, 4.61, 1.19], [0.04, 6.78, 1.16], [5.11, 2.39, 1.18], [3.84, 4.59, 1.17], [2.56, 6.78, 1.16], [7.62, 2.39, 1.16], [-1.2, 1.65, 3.22], [-2.46, 3.83, 3.19], [-3.72, 6.02, 3.21], [1.32, 1.64, 3.23], [0.06, 3.84, 3.22], [-1.19, 6.02, 3.21], [3.87, 1.64, 3.23], [2.6, 3.84, 3.23], [1.33, 6.03, 3.23], [6.39, 1.65, 3.23], [5.13, 3.84, 3.22], [3.86, 6.03, 3.21], [2.59, 8.22, 3.23], [-2.43, 5.27, 5.28], [2.63, 0.89, 5.27], [1.36, 3.08, 5.28], [0.1, 5.27, 5.28], [-1.16, 7.46, 5.28], [3.9, 3.08, 5.28], [2.63, 5.27, 5.28], [1.37, 7.47, 5.29], [6.42, 3.09, 5.3], [5.16, 5.27, 5.28], [-4.96, 5.27, 5.27], [0.1, 0.9, 5.29], [-1.17, 3.08, 5.3], [-1.14, 4.54, 7.35], [-2.4, 6.72, 7.33], [2.65, 2.32, 7.33], [1.39, 4.52, 7.34], [0.14, 6.72, 7.34], [5.2, 2.33, 7.34], [3.92, 4.5, 7.33], [2.66, 6.7, 7.33], [7.74, 2.34, 7.35], [6.46, 4.52, 7.38], [-3.67, 4.51, 7.33], [-4.91, 6.7, 7.33], [0.13, 2.34, 7.35], [0.1, 3.79, 9.41], [-1.09, 6.02, 9.4], [3.97, 1.61, 9.41], [2.63, 3.75, 9.41], [1.42, 5.96, 9.4], [6.54, 1.62, 9.39], [5.23, 3.76, 9.42], [3.95, 5.88, 9.38], [2.75, 8.09, 9.4], [-1.08, 1.59, 9.46], [-2.39, 3.76, 9.42], [-3.6, 5.94, 9.4], [1.42, 1.55, 9.4], [1.23, 2.94, 11.4], [0.21, 5.24, 11.44], [-0.95, 7.66, 11.42], [3.89, 3.16, 11.4], [2.64, 5.23, 11.44], [1.51, 7.38, 11.45], [-4.58, 4.94, 11.41], [0.25, 0.65, 11.41], [6.71, 7.38, 11.4], [2.8, 0.8, 11.42], [-3.42, 7.32, 13.36], [-1.3, 5.12, 13.23], [-0.48, 8.03, 13.29], [0.81, 2.93, 13.31], [1.64, 5.86, 13.23], [8.78, 2.21, 13.26], [3.75, 3.67, 13.28], [-4.27, 4.42, 13.29], [6.69, 4.4, 13.28], [-2.99, 5.62, 13.88], [-0.86, 3.43, 13.83], [-0.06, 6.34, 13.88], [1.21, 1.23, 13.89], [2.07, 4.14, 13.88], [2.9, 7.09, 13.87], [4.17, 1.97, 13.89], [4.98, 4.91, 13.83], [7.1, 2.67, 13.84], [-2.97, 5.6, 15.78], [-0.88, 3.41, 15.75], [-0.03, 6.33, 15.77], [1.22, 1.22, 15.79], [2.08, 4.15, 15.78], [2.91, 7.07, 15.77], [4.18, 1.96, 15.79], [5.03, 4.88, 15.75], [7.12, 2.69, 15.75], [-3.4, 7.31, 16.38], [-1.29, 5.11, 16.38], [-0.45, 8.04, 16.38], [0.81, 2.93, 16.37], [1.66, 5.85, 16.39], [2.49, 8.77, 16.38], [3.77, 3.67, 16.38], [4.6, 6.58, 16.37], [6.71, 4.39, 16.37], [-3.39, 7.3, 18.29], [-1.28, 5.11, 18.28], [-0.44, 8.03, 18.28], [0.82, 2.92, 18.28], [1.67, 5.84, 18.28], [2.51, 8.76, 18.28], [3.78, 3.66, 18.28], [4.62, 6.57, 18.27], [6.72, 4.38, 18.27], [-2.96, 5.59, 18.88], [-0.86, 3.4, 18.88], [-0.02, 6.32, 18.89], [1.25, 1.21, 18.89], [2.09, 4.14, 18.89], [2.93, 7.06, 18.89], [4.2, 1.95, 18.89], [5.04, 4.87, 18.88], [7.14, 2.68, 18.89], [6.69, 4.39, 12.25]], "top_of_the_easiest_route_A": [[5.06, 5.32, 23.73], [-5.07, 5.36, 23.77], [-0.0, 0.98, 23.82], [-1.25, 3.17, 23.73], [-2.55, 5.35, 23.73], [2.51, 0.97, 23.88], [1.28, 3.16, 23.88], [0.02, 5.35, 23.77], [-1.28, 7.52, 23.82], [3.79, 3.14, 23.88], [2.55, 5.34, 23.82], [1.26, 7.53, 23.75], [6.32, 3.14, 23.77], [-2.94, 5.58, 20.79], [-0.85, 3.39, 20.79], [-0.0, 6.32, 20.79], [1.27, 1.2, 20.8], [2.1, 4.13, 20.8], [2.95, 7.04, 20.79], [4.22, 1.95, 20.8], [5.05, 4.87, 20.79], [7.16, 2.67, 20.79], [-3.35, 7.28, 21.42], [-1.26, 5.09, 21.43], [-0.41, 8.02, 21.44], [0.83, 2.9, 21.42], [1.68, 5.84, 21.44], [2.53, 8.74, 21.44], [3.79, 3.66, 21.42], [-4.21, 4.38, 21.43], [6.73, 4.37, 21.43], [6.33, 4.61, 1.12], [-3.8, 4.61, 1.12], [-5.07, 6.8, 1.18], [-0.01, 2.43, 1.17], [-1.26, 4.62, 1.12], [-2.53, 6.79, 1.17], [2.53, 2.42, 1.21], [1.27, 4.63, 1.19], [0.01, 6.8, 1.16], [5.07, 2.42, 1.18], [3.8, 4.62, 1.17], [2.52, 6.81, 1.16], [7.58, 2.42, 1.16], [-1.27, 1.69, 3.21], [-2.53, 3.88, 3.19], [-3.79, 6.06, 3.21], [1.26, 1.69, 3.23], [-0.01, 3.88, 3.22], [-1.26, 6.07, 3.22], [3.8, 1.69, 3.23], [2.53, 3.89, 3.23], [1.26, 6.07, 3.23], [6.33, 1.69, 3.23], [5.06, 3.89, 3.21], [3.8, 6.08, 3.21], [2.53, 8.26, 3.22], [-2.53, 5.34, 5.28], [2.53, 0.96, 5.28], [1.27, 3.16, 5.28], [0.0, 5.34, 5.29], [-1.26, 7.53, 5.28], [3.8, 3.15, 5.28], [2.53, 5.34, 5.28], [1.27, 7.53, 5.28], [6.32, 3.16, 5.28], [5.06, 5.35, 5.28], [-5.05, 5.34, 5.28], [-0.0, 0.97, 5.28], [-1.27, 3.16, 5.28], [-1.27, 4.62, 7.34], [-2.54, 6.81, 7.32], [2.53, 2.42, 7.33], [1.26, 4.63, 7.37], [0.0, 6.81, 7.35], [5.06, 2.43, 7.35], [3.79, 4.59, 7.33], [2.52, 6.79, 7.33], [7.59, 2.43, 7.32], [6.33, 4.61, 7.35], [-3.8, 4.6, 7.34], [-5.05, 6.8, 7.33], [0.02, 2.43, 7.33], [-0.03, 3.91, 9.43], [-1.29, 6.12, 9.38], [3.8, 1.72, 9.42], [2.5, 3.86, 9.43], [1.22, 6.08, 9.48], [6.3, 1.75, 9.41], [5.09, 3.91, 9.42], [3.77, 6.01, 9.37], [2.61, 8.23, 9.36], [-1.19, 1.71, 9.38], [-2.52, 3.88, 9.44], [-3.78, 6.02, 9.41], [1.29, 1.66, 9.42], [1.07, 3.06, 11.42], [-1.31, 4.85, 11.4], [-1.19, 7.58, 11.44], [3.86, 3.25, 11.41], [2.49, 5.29, 11.44], [1.25, 7.34, 11.78], [-3.96, 4.46, 11.4], [0.03, 0.74, 11.42], [6.56, 4.57, 11.4], [2.64, 0.82, 11.41], [-3.39, 7.28, 13.32], [-1.26, 5.08, 13.31], [-0.42, 7.96, 13.25], [0.84, 2.92, 13.33], [1.71, 5.86, 13.24], [8.81, 2.19, 13.25], [3.79, 3.63, 13.31], [-4.21, 4.37, 13.3], [6.72, 4.36, 13.3], [-2.94, 5.58, 13.86], [-0.85, 3.37, 13.86], [-0.01, 6.27, 13.88], [1.25, 1.21, 13.87], [2.11, 4.13, 13.87], [2.98, 7.07, 13.86], [4.21, 1.92, 13.87], [5.05, 4.86, 13.86], [7.12, 2.67, 13.84], [-2.95, 5.58, 15.78], [-0.85, 3.38, 15.78], [0.01, 6.3, 15.78], [1.25, 1.2, 15.78], [2.1, 4.13, 15.78], [2.95, 7.05, 15.77], [4.22, 1.93, 15.78], [5.05, 4.86, 15.78], [7.15, 2.66, 15.76], [-3.38, 7.28, 16.37], [-1.27, 5.09, 16.37], [-0.42, 8.01, 16.38], [0.84, 2.91, 16.37], [1.69, 5.83, 16.38], [2.52, 8.75, 16.38], [3.79, 3.64, 16.37], [4.64, 6.56, 16.37], [6.73, 4.36, 16.37], [-3.37, 7.29, 18.29], [-1.26, 5.1, 18.28], [-0.42, 8.01, 18.28], [0.84, 2.91, 18.29], [1.69, 5.83, 18.29], [2.52, 8.75, 18.28], [3.79, 3.64, 18.29], [4.63, 6.56, 18.28], [6.74, 4.36, 18.28], [-2.95, 5.58, 18.88], [-0.85, 3.39, 18.88], [0.0, 6.31, 18.88], [1.26, 1.2, 18.89], [2.1, 4.13, 18.89], [2.95, 7.05, 18.88], [4.21, 1.94, 18.89], [5.05, 4.86, 18.88], [7.16, 2.66, 18.88], [7.63, 1.35, 10.33]]}, "notes_on_the_results": {"doubts": ["For H as an interstitial, at the interface: its lowest form also has Cu of the clean cell over 0.7 Å from any site, as when the guest pushes an atom aside or takes its place, or the other material flexes. Its routes don't pass that form, so its barriers assume equilibrium between the forms, and leaving it may take more."]}, "run_times": ["search for forms and paths on the learned potential PET-MAD, 12 runs (108 to 161 atoms): 2 to 659 s each on 8 vCPUs (AMD EPYC, Intel Xeon).", "search for forms and paths on the learned potential PET-MAD (161 atoms): 4,009 s on 16 vCPUs (AMD EPYC).", "force constants on the learned potential PET-MAD, from which DFT's optimiser starts, 7 runs (160 to 161 atoms): 61 to 212 s each on 8 vCPUs (AMD EPYC).", "r²SCAN relaxations of forms, paths and saddles in the DFT code, 9 runs (160 to 161 atoms): 13 to 99 s each on one H100.", "r²SCAN single point, with a search for lower electronic states, in the DFT code, 12 runs (108 to 161 atoms): 42 to 65 s each on one H100.", "PBEsol stresses of the perfect crystal, for its lattice, in the DFT code (1 atoms): 4 s on 16 vCPUs (AMD EPYC).", "PBEsol single point, with a search for lower electronic states, in the DFT code, 6 runs (108 to 161 atoms): 22 to 40 s each on one H100.", "RPBE stresses of the perfect crystal, for its lattice, in the DFT code (1 atoms): 5 s on 16 vCPUs (AMD EPYC).", "RPBE single point, with a search for lower electronic states, in the DFT code, 6 runs (108 to 161 atoms): 26 to 35 s each on one H100.", "r²SCAN single point, with a search for lower electronic states, in the DFT code (160 atoms): 44 s on one H200.", "PBEsol single point, with a search for lower electronic states, in the DFT code (160 atoms): 29 s on one H200.", "RPBE single point, with a search for lower electronic states, in the DFT code (160 atoms): 29 s on one H200.", "r²SCAN relaxations of forms, paths and saddles in the DFT code, 4 runs (108 to 109 atoms): 180 to 434 s each on 8 vCPUs (AMD EPYC, AMD EPYC 9755).", "r²SCAN single point, with a search for lower electronic states, in the DFT code, 4 runs (108 to 109 atoms): 494 to 592 s each on 16 vCPUs (AMD EPYC).", "PBEsol single point, with a search for lower electronic states, in the DFT code, 2 runs (109 atoms): 425 to 431 s each on 16 vCPUs (AMD EPYC 9755).", "RPBE single point, with a search for lower electronic states, in the DFT code, 2 runs (109 atoms): 459 to 917 s each on 16 vCPUs (Intel Xeon 6975P-C, Intel Xeon Platinum 8375C)."]}